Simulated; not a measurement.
{"reaction": "Ru(C2H5)Cp(CO)2 + SiH2Cl2 → Ru(SiHCl2)Cp(CO)2 + C2H6", "what": "Silylation in the gas: the SiHCl2 of SiH2Cl2 takes the place of C2H5 on Ru, and that leaves with its H.", "abbreviations": {"Cp": "cyclopentadienyl, C5H5"}, "about": "One reaction of two uncharged molecules in the gas. The first is a precursor for atomic layer or chemical vapour deposition, a fragment of one or the product of its earlier exchanges, and the other a co-reactant, etchant, by-product or radical that it may meet. Such reactions run where doses overlap, and are only analogues of those on a surface. The reaction was listed by rule, so the same pair may react faster in another way, and its molecules may never have been made. Each is taken as a monomer, though some, such as BH3 and many of Al's, dimerise. Formulas show which atoms are joined, and no multiple bonds.", "method": {"program": "PySCF 2.15.1, in Gaussian basis sets with density fitting. Elements beyond Kr have scalar-relativistic core potentials, and lighter ones no relativity.", "search": "The learned potential OrbMol-v2 searched each molecule's shapes, conformers and spins. It sought the path from random guesses with the bonds half made, and by drawing the free molecules together, and followed each saddle down on both sides. Isomers of one complex are taken to interconvert freely.", "structures": "The lowest few forms of each molecule and the lowest path's saddles were relaxed in ωB97X-D3(BJ), in def2-TZVP with def2-SVP on C and H. So were that path's intermediates, and the reactants' complex and the deepest one where the potential binds them by over 34 kJ/mol, in one whole spin. That functional also gave the harmonic vibrations (by finite differences), the dipoles, the Mayer bond orders and the Hirshfeld charges, whose free atoms are spherical, spin-restricted Hartree–Fock ones.", "energies": "Single points on those structures in def2-TZVPD, with no counterpoise correction. ωB97M-V is the main method, and each molecule has the spin that is lowest in it. Open shells are unrestricted, and so is a singlet saddle, pair's complex or molecule with a partly filled d shell, where ωB97X-D3(BJ) finds that lower. Those states were tested for stability only in that functional, from which the others start. The d⁰ molecules of Cr, Ru and Os were tested too, unless a doubt says otherwise, but are taken as open shells only where all four functionals prefer that by 8 kJ/mol or more, since exact exchange favours it. Other singlet molecules are restricted and untested. r²SCAN has no exact exchange, and usually puts barriers too low. Spin–orbit coupling is left out, but for the levels of free O, OH and halogen atoms, which are from separate first-order PBE0 runs in our DFT code.", "thermal_terms": "Ideal gases at 1 bar, of rigid rotors with unscaled harmonic vibrations, each in one conformer. The entropy of modes under about 100 cm⁻¹ is damped by Grimme's formula. All the methods share these terms.", "rates": "Transition-state theory from the free reactants over each saddle, with Eckart's tunnelling. That is in series with their meeting, as hard spheres 5 Å across, and with the products' parting, by detailed balance with such a meeting (or for a single product, with its falling apart at kT/h). They're forward rates, in the limit of high pressure, with any complex in a steady state. An error of 10 kJ/mol changes one eightfold at 300 °C. The shared entropies' error can be tenfold too, and isn't in the spread."}, "known_errors": ["Against measurements on small molecules, ωB97M-V missed three of our five marks. Its reaction enthalpies are off by 7 kJ/mol on average (8%) in 27 cases with no transition metal, which passed, and by 20 (24%) in 14 with one, which missed. Its 16 rates of abstraction are off threefold on average, which passed. Its 12 other rates are off twentyfold, and their changes between like cases by 106%, which missed. The worst are its only two of transition metals: Ti(NMe2)4 with NH3 is ten million times too slow, for no known reason, and Fe(CO)4 with H2, which changes spin, 20,000 times too fast. Its 20 activation energies are off by 7 kJ/mol (42%), which missed. In that order CCSD(T), which lacks that Ti case, is off by 6%, 16%, elevenfold, eightfold and 21%. Four more cases have no calculated rate. Nearly all the rates are of silanes and germanes, and none is of Mo, W, Ru, Rh or Ir, nor of an exchange between centres, a silylation, an addition to an oxo or a transfer of O.", "In 47 random cases with a rate, most of them small, a separate search from other random starts gave one over ten times higher in 1 (2%), by 300,000 times, and over ten times lower in 2.", "DFT refines only the potential's lowest saddle for a stage, unless that fails. "], "molecules": {"Ru(C2H5)Cp(CO)2": {"spin": "singlet", "reacting_bonds": ["Ru–C 2.13 Å, order 0.91"], "charges_e": ["Ru +0.33"], "dipole_D": 2.94, "symmetry_number": 1}, "SiH2Cl2": {"spin": "singlet", "reacting_bonds": ["H–Si 1.47 Å, order 0.94"], "dipole_D": 1.23, "symmetry_number": 2}, "Ru(SiHCl2)Cp(CO)2": {"spin": "singlet", "reacting_bonds": ["Ru–Si 2.31 Å, order 0.92"], "charges_e": ["Ru +0.25"], "dipole_D": 4.93, "symmetry_number": 1}, "C2H6": {"spin": "singlet", "reacting_bonds": ["H–C 1.10 Å, order 0.98"], "dipole_D": 0.0, "symmetry_number": 6}}, "reaction_enthalpy_at_298_K_kJ_mol": {"ωB97M-V": -156.8, "PW6B95-D3(BJ)": -158.4, "PBE0-D3(BJ)": -160.9, "r²SCAN-D4": -150.2, "range": "10.7 kJ/mol, 7% of their mean size", "signs": "agree"}, "of_which_zero_point_kJ_mol": 5.7, "reaction_entropy_at_298_K_J_mol_K": -25.8, "ωB97M-V_reaction_free_energy_at_1_bar_kJ_mol": {"100 °C": -146.6, "200 °C": -143.2, "300 °C": -139.7, "400 °C": -136.0}, "paths": [{"whole_spin": "singlet", "tries": 200, "path": "The lowest found. A lower one may exist.", "stages": [{"saddle_between": "the reactants' complex and the products' complex, by descents in DFT", "imaginary_mode_cm-1": "39i", "enthalpy_over_the_free_reactants_at_298_K_kJ_mol": {"ωB97M-V": 154.1, "PW6B95-D3(BJ)": 153.7, "PBE0-D3(BJ)": 146.1, "r²SCAN-D4": 149.0, "range": "8.0 kJ/mol, 5% of their mean size", "signs": "agree"}, "of_which_zero_point_kJ_mol": 1.2, "entropy_at_298_K_J_mol_K": -190.5, "parting": ["Ru–C 2.18 Å, order 0.85", "H–Si 1.79 Å, order 0.32"], "forming": ["Ru–Si 2.35 Å, order 0.78", "H–C 2.19 Å, order 0.04"], "other_bonds_between_the_two": ["Ru–H 1.58 Å, order 0.57", "C–Si 2.97 Å, order 0.14"], "charge_on_the_first_reactants_atoms_e": 0.12, "structure_Å": "Ru 0.00 0.00 0.00; C -0.90 -1.79 0.88; H -0.99 -2.57 0.11; H -0.16 -2.18 1.60; C -2.26 -1.62 1.55; H -2.23 -0.92 2.40; H -3.02 -1.25 0.85; H -2.62 -2.59 1.94; C 0.05 0.53 2.17; H -0.13 -0.41 2.70; C -0.95 1.38 1.55; H -2.02 1.27 1.72; C -0.29 2.70 1.41; H -0.79 3.60 1.06; C 1.04 2.56 1.68; H 1.81 3.33 1.57; C 1.29 1.16 2.04; H 2.24 0.75 2.37; C 0.99 1.45 -0.90; O 1.62 2.19 -1.49; C 1.09 -1.28 -0.93; O 1.71 -2.06 -1.48; Cl -1.93 0.20 -3.20; Si -1.82 0.84 -1.24; H -0.96 -0.72 -1.04; H -3.12 0.52 -0.63; Cl -1.82 2.89 -1.47"}]}], "rates": {"°C": [100, 200, 300, 400], "log10_rate_constant_cm3_per_molecule_and_s": {"ωB97M-V": [-38.0, -33.2, -30.1, -27.9], "PW6B95-D3(BJ)": [-37.9, -33.2, -30.1, -27.9], "PBE0-D3(BJ)": [-36.9, -32.4, -29.4, -27.3], "r²SCAN-D4": [-37.3, -32.7, -29.7, -27.5], "range": [1.1, 0.8, 0.7, 0.6]}, "ωB97M-V_log10_chance_per_collision": [-28.4, -23.7, -20.6, -18.5], "ωB97M-V_limited_at_300_°C_by": "a saddle", "ωB97M-V_tunnelling_factor_at_the_highest_saddle": [1.0, 1.0, 1.0, 1.0]}, "doubts": ["Some of these results are doubtful; see the notes after them."], "notes_on_the_results": {"doubts": ["On the potential the singlet saddle's descent towards the reactants stops in a strained form, about 145 kJ/mol over them. The way between the two wasn't sought, so the barrier may be higher.", "DFT didn't confirm the potential's lowest saddle for a stage of the singlet path, so the one given is from its next, which was up to 39 kJ/mol higher."]}, "run_times": ["search over shapes, conformers and spins, with the learned potential OrbMol-v2, 4 runs (5 to 22 atoms): 12 to 219 s each on 4 vCPUs (AMD EPYC, Intel Xeon).", "ωB97X-D3(BJ) relaxations and vibrations, and single points in four functionals, in PySCF (22 atoms): 4,046 s on 8 vCPUs (AMD EPYC).", "ωB97X-D3(BJ) relaxations and vibrations, and single points in four functionals, in PySCF, 2 runs (5 to 8 atoms): 34 to 66 s each on 4 vCPUs (AMD EPYC).", "ωB97X-D3(BJ) relaxations and vibrations, and single points in four functionals, in PySCF (19 atoms): 3,914 s on 16 vCPUs (Intel Xeon).", "search for a reaction's path, with the learned potential OrbMol-v2, 2 runs (27 atoms): 1,482 to 1,971 s each on 16 vCPUs (AMD EPYC).", "ωB97X-D3(BJ) saddle search and vibrations, and single points in four functionals, in PySCF (27 atoms): 34,474 s on 16 vCPUs (AMD EPYC)."]}